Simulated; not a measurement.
{"formula": "Cu2AuAl", "space_group": "Pmmn", "property": "orbital make-up of the electronic states", "method": {"name": "r²SCAN, with Löwdin's projections of the states", "program": "our DFT code", "known_error": "In our tests on 61 crystals, our DFT code and VASP agreed within 0.05 eV on a centre and 1 point on a share nine times in ten, but another choice of orbitals often changes a share by 10 to 60% of itself, and typically moves a centre by 0.1 eV, or by 0.3 for an early metal's d and 0.7 for a metal's p."}, "notes": ["Our DFT code projects the states on free atoms' orbitals, made orthogonal by Löwdin's method, and our own script averages over energy, so counts and shares are approximate.", "A shell's centre is the mean energy of the middle 80% of its filled states, over all its element's atoms, and its marks are the means around their 10% and 90% points. Its count includes its share of the bonds, so a formally empty shell has one too.", "Energies are from the Fermi level, and states are counted down to −12 eV, or −17 for Al 3p. A shell may have gaps between its marks, so its centre is a mean and needn't be a level. Weight in a distant band can pull a mark far out, and the centre too.", "Densities of states are of both spins, and are converged to about 5%, except beside narrow peaks and in dips. Those at the Fermi level are averaged over about 0.1 eV, so beside a steep edge they take in its tail.", "These states are calculated without spin–orbit coupling, which would split Au 5d."], "caution": "Some of these results are doubtful; see the notes after them.", "structure": {"origin_choice": 2, "cell": {"a": 4.317, "b": 5.314, "c": 4.742}, "sites": [["Cu", "4e", 0.25, 0.0026, 0.1477], ["Au", "2a", 0.25, 0.25, 0.6468], ["Al", "2b", 0.25, 0.75, 0.6759]], "relaxed_in": "r²SCAN", "starting_structure": "a guess, made by putting other elements into another crystal's structure, and relaxing or resizing it with learned potentials"}, "values": {"filled_shells": {"Cu 3d": {"electrons_per_atom": 9.8, "centre_eV": -3.18, "lower_mark_eV": -4.7, "upper_mark_eV": -2.2}, "Au 5d": {"electrons_per_atom": 9.6, "centre_eV": -5.73, "lower_mark_eV": -7.0, "upper_mark_eV": -3.1}, "Al 3p": {"electrons_per_atom": 2.7, "centre_eV": -4.25, "lower_mark_eV": -8.0, "upper_mark_eV": -0.7}}, "states_at_the_fermi_level_per_eV_per_atom": 0.27, "mean_states_per_eV_per_atom_in_ranges_from_the_fermi_level": {"−1.5 to 0 eV": 0.32, "−0.3 to 0 eV": 0.29, "0 to 0.3 eV": 0.26, "0 to 1.5 eV": 0.23}, "shares_at_the_fermi_level_percent": {"Al 3p": 35, "Cu 3d": 17, "Au 5d": 7, "the rest": 41}, "states_at_the_fermi_level_per_eV_per_atom_of_its_element": {"Cu 3d": 0.09, "Au 5d": 0.081, "Al 3p": 0.38}}, "ground_state": {"method": "r²SCAN", "program": "our DFT code", "energy_above_hull_meV_per_atom": 0, "magnetic_order": "none"}, "notes_on_the_results": {"notes": ["Within 1.5 eV of the Fermi level the density of states, per eV and atom and averaged over about 0.1 eV, is highest (0.37) at −1.35 eV. Within 1.5 eV of the Fermi level it is lowest (0.20) at +0.85 eV.", "The rest of the states lies in shells that aren't named, such as most elements' outer s, or in no orbital, as between the atoms. At the Fermi level it is so large that the named shells are a poor description. Most metals' empty p shells aren't projected on, so their neighbours' counts and shares take in part of that weight.", "The remaining notes are on the crystal's structure and ground state.", "An estimate puts this formula's other structure higher. It rests on a stored DFT result in VASP's r²SCAN, shifted by a fit to the scale of our DFT code's r²SCAN. Only the shift depends on a structure that a learned potential relaxed."]}, "run_times": {"this_property": ["Our DFT code, r²SCAN single point with density of states (8 atoms, 448 k-points, 2,730-point k-mesh for the density of states): 20 s on 16 vCPUs (AMD EPYC)."]}}